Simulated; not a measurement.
{"property": "how strain changes a point defect's energies", "host": "zinc-blende BN", "formula": "BN", "defect": "Cu on a site of B", "symbol": "Cu_B", "method": "Plane-wave PAW DFT, in a supercell of 256 sites with one k-point away from Γ, Gaussian smearing of 0.01 eV and no symmetry, at 0 K and without vibrations, dispersion or spin–orbit coupling. Each charge starts from its own lowest site, structure and spin, which a search of many sites, rebonded shapes and random moves had found in r²SCAN and HSE06, without strain. HSE06 relaxed the atoms to 0.005 eV/Å without strain, and to 0.01 at each strain of the series. DD-r²SCAN and r²SCAN each moved the atoms again, without strain. Each method has its own lattice and elastic constants, and its cutoff's middle is 510 eV in HSE06, 570 eV in DD-r²SCAN and 570 eV in r²SCAN. DD-r²SCAN is a dielectric-dependent global hybrid on r²SCAN, whose 22.4% of exact exchange is the inverse of r²SCAN's optical permittivity. G₀W₀ gives only the slope of the host's gap, on r²SCAN's orbitals and lattice and among 6×6×6 k-points. Each relaxed cell was searched for lower electronic states, with an open shell's net spin held. A strained one starts from the unstrained structure and magnetic order, so another form may come lower under strain. Dipoles come from the stress less the perfect supercell's, averaged over the defect's own symmetry. Charged formation energies have Kumagai and Oba's correction, with r²SCAN's static permittivity and its slope in the strain. Their dipoles take the band edge's own slope, in place of the program's estimated offset.", "known_error": "Against measurements, and as a share of their mean size, HSE06 missed the volumes of 12 dopants in Si, Ge, GaAs and diamond by 20% on average, the pressure shifts of 16 levels in Si, Ge, GaAs and InP by 19%, and the traceless dipoles of 6 defects in Si and diamond by 26%, with every clear sign right. Most of those levels' shifts are largely the band's own. No other host was checked, and so no oxide or nitride.", "definitions": "Strain and stress are positive in tension. The conventional cell's a lies along x and its b in the plane of x and y, and tensors are listed as xx, yy, zz, yz, xz and xy. The elastic dipole is minus the formation energy's slope in the strain, with the atoms' chemical potentials fixed. The relaxation volume is that energy's slope in the pressure, where 1 Å³ is 6.24 meV/GPa. It's the crystal's change of volume at a fixed number of sites. An atom's listed neighbours are only its nearest, and may leave out bonds that are over about a tenth longer. A charged defect's values depend on where its electrons go, and have the Fermi level tied to the valence band's top unless they name the conduction band. Where a strain splits either edge, dipoles and slopes take its mean, while the series takes the highest valence state and the lowest conduction one. Under biaxial strain the crystal is a film on the named plane with a free face, and under uniaxial stress a bar along the named direction with free sides, both by linear elasticity. Slopes are for the printed orientation under each equivalent plane or direction. The series takes at each sign the one that lowers the energy most, as if the defect could turn. Each charge is oriented and turned by itself, so the difference of two charges' printed slopes needn't be a level's.", "notes": ["By the search it can also take the charge +1, at which it wasn't strained."], "host_crystal": {"space_group": "F-43m", "a_b_c_Å": {"HSE06": [3.596, 3.596, 3.596], "DD-r²SCAN": [3.592, 3.592, 3.592], "r²SCAN": [3.61, 3.61, 3.61]}, "volume_per_atom_Å3": {"HSE06": 5.81, "DD-r²SCAN": 5.79, "r²SCAN": 5.88}, "bulk_modulus_GPa": {"HSE06": 404, "DD-r²SCAN": 411, "r²SCAN": 390}, "elastic_constants_in_HSE06_GPa": {"C11": 841, "C12": 186, "C44": 482}, "band_gap_eV": {"HSE06": 5.8, "DD-r²SCAN": 6.7, "r²SCAN": 5.0}, "gap_under_pressure_meV_per_GPa": {"HSE06": 3.3, "DD-r²SCAN": 3.8, "r²SCAN": 3.3, "G₀W₀": 5.0}, "dipole_to_add_per_unit_charge_for_the_conduction_band_in_HSE06_eV": [1.3, 1.3, 1.3, 0.0, 0.0, 0.0]}, "states": [{"charge": 0, "net_spin_μB": 2, "structure_in_HSE06": {"point_group_within_0.04_Å": "mm2", "in_words": "One Cu has 4 N at 1.78 to 1.81 Å, and lies on a site of B, which in the perfect crystal has 4 neighbours at a mean 1.56 Å. The largest moments, in μB, are 0.83 on Cu, 0.26 on N, 0.26 on N and 0.12 on N.", "nearest_atoms_Å": ["Cu 0.00 0.00 0.00", "N 1.07 -1.07 0.94", "N -1.07 1.07 0.94", "N -1.02 -1.02 -1.10", "N 1.02 1.02 -1.10"]}, "Bader_charges_and_volumes_in_HSE06": "Cu +1.06 e and 7.5 Å³; the perfect host's B +2.24 e and 1.5 Å³; the perfect host's N -2.24 e and 10.1 Å³", "elastic_dipole_eV": {"HSE06": [23.6, 23.6, 18.7, 0.0, 0.0, -5.8], "DD-r²SCAN": [23.9, 23.9, 18.8, 0.0, 0.0, -6.1], "r²SCAN": [23.0, 23.0, 18.2, 0.0, 0.0, -5.5]}, "relaxation_volume_Å3": {"HSE06": 8.7, "DD-r²SCAN": 8.7, "r²SCAN": 8.8}, "slopes_of_the_formation_energy": {"meV_per_%_of_biaxial_strain": {"(0 0 1)": {"HSE06": -389, "DD-r²SCAN": -396, "r²SCAN": -383}, "(0 1 0), (1 0 0)": {"HSE06": -318, "DD-r²SCAN": -324, "r²SCAN": -315}}, "meV_per_%_of_strain_under_uniaxial_stress": {"[1 1 0]": {"HSE06": -139, "DD-r²SCAN": -140, "r²SCAN": -138}, "[1 -1 0]": {"HSE06": -254, "DD-r²SCAN": -260, "r²SCAN": -247}, "[1 0 -1], [0 1 1], [0 1 -1], [1 0 1]": {"HSE06": -161, "DD-r²SCAN": -164, "r²SCAN": -158}}}}, {"charge": -1, "net_spin_μB": 1, "structure_in_HSE06": {"point_group_within_0.04_Å": "-42m", "in_words": "One Cu has 4 N at 1.81 Å, and lies on a site of B, which in the perfect crystal has 4 neighbours at a mean 1.56 Å. The largest moments, in μB, are 0.61 on Cu.", "nearest_atoms_Å": ["Cu 0.00 0.00 0.00", "N 1.06 -1.06 1.02", "N -1.06 1.06 1.02", "N 1.06 1.06 -1.02", "N -1.06 -1.06 -1.02"]}, "Bader_charges_and_volumes_in_HSE06": "Cu +0.96 e and 7.7 Å³", "elastic_dipole_eV": {"HSE06": [26.3, 26.3, 18.8, 0.0, 0.0, 0.0], "DD-r²SCAN": [26.7, 26.7, 19.3, 0.0, 0.0, 0.0], "r²SCAN": [25.5, 25.5, 17.7, 0.0, 0.0, 0.0]}, "relaxation_volume_Å3": {"HSE06": 9.4, "DD-r²SCAN": 9.5, "r²SCAN": 9.4}, "relaxation_volume_with_the_Fermi_level_at_the_conduction_band_Å3": {"HSE06": 8.9, "DD-r²SCAN": 8.9, "r²SCAN": 8.9}, "slopes_of_the_formation_energy": {"meV_per_%_of_biaxial_strain": {"(0 0 1)": {"HSE06": -442, "DD-r²SCAN": -451, "r²SCAN": -435}, "(0 1 0), (1 0 0)": {"HSE06": -335, "DD-r²SCAN": -345, "r²SCAN": -324}}, "meV_per_%_of_strain_under_uniaxial_stress": {"[1 1 0], [1 -1 0]": {"HSE06": -223, "DD-r²SCAN": -227, "r²SCAN": -219}, "[1 0 -1], [0 1 1], [0 1 -1], [1 0 1]": {"HSE06": -169, "DD-r²SCAN": -174, "r²SCAN": -163}}}}, {"charge": -2, "net_spin_μB": 0, "structure_in_HSE06": {"point_group_within_0.04_Å": "-43m", "in_words": "One Cu has 4 N at 1.83 Å, and lies on a site of B, which in the perfect crystal has 4 neighbours at a mean 1.56 Å.", "nearest_atoms_Å": ["Cu 0.00 0.00 0.00", "N 1.06 -1.06 1.06", "N -1.06 1.06 1.06", "N 1.06 1.06 -1.06", "N -1.06 -1.06 -1.06"]}, "Bader_charges_and_volumes_in_HSE06": "Cu +0.60 e and 8.3 Å³", "elastic_dipole_eV": {"HSE06": [25.7, 25.7, 25.7, 0.0, 0.0, 0.0], "DD-r²SCAN": [26.2, 26.2, 26.2, 0.0, 0.0, 0.0], "r²SCAN": [25.0, 25.0, 25.0, 0.0, 0.0, 0.0]}, "relaxation_volume_Å3": {"HSE06": 10.2, "DD-r²SCAN": 10.2, "r²SCAN": 10.2}, "relaxation_volume_with_the_Fermi_level_at_the_conduction_band_Å3": {"HSE06": 9.1, "DD-r²SCAN": 9.0, "r²SCAN": 9.2}, "slopes_of_the_formation_energy": {"meV_per_%_of_biaxial_strain": {"(0 0 1), (0 1 0), (1 0 0)": {"HSE06": -400, "DD-r²SCAN": -410, "r²SCAN": -394}}, "meV_per_%_of_strain_under_uniaxial_stress": {"[1 1 0], [1 -1 0], [1 0 -1], [0 1 1], [0 1 -1], [1 0 1]": {"HSE06": -202, "DD-r²SCAN": -207, "r²SCAN": -198}}}}], "levels": [{"transition": "(0/-1)", "above_the_valence_band_eV": {"HSE06": 1.88, "DD-r²SCAN": 2.26, "r²SCAN": 1.62}, "growth_of_its_distance_from_the_valence_band_meV_per_GPa": {"HSE06": 5, "DD-r²SCAN": 5, "r²SCAN": 4}, "growth_of_its_distance_from_the_conduction_band_meV_per_GPa": {"HSE06": -1, "DD-r²SCAN": -1, "r²SCAN": 0}}, {"transition": "(-1/-2)", "above_the_valence_band_eV": {"HSE06": 3.77, "DD-r²SCAN": 4.26, "r²SCAN": 3.14}, "growth_of_its_distance_from_the_valence_band_meV_per_GPa": {"HSE06": 5, "DD-r²SCAN": 5, "r²SCAN": 5}, "growth_of_its_distance_from_the_conduction_band_meV_per_GPa": {"HSE06": -1, "DD-r²SCAN": -1, "r²SCAN": -2}}], "agreement_of_the_methods": "Each of the defect's volumes and slopes has 3 methods. Of the 18 that aren't close to zero, they agree on every sign, and their range is a median 3% of the largest size. They agree on the order of the charges' volumes.", "series_in_HSE06": {"hydrostatic_pressure": {"volume_change_%": [-1.5, 0.0, 1.5], "pressure_GPa": [6.24, 0.0, -5.89], "band_gap_eV": [5.824, 5.805, 5.784], "charge_0": {"change_in_formation_energy_meV": [333, 0, -325], "mean_distance_from_Cu_to_its_4_nearest_N_Å": [1.785, 1.794, 1.802]}, "charge_-1": {"change_in_formation_energy_meV": [361, 0, -353], "mean_distance_from_Cu_to_its_4_nearest_N_Å": [1.8, 1.808, 1.816]}, "charge_-2": {"change_in_formation_energy_meV": [390, 0, -382], "mean_distance_from_Cu_to_its_4_nearest_N_Å": [1.82, 1.829, 1.838]}, "(0/-1)_above_the_valence_band_eV": [1.906, 1.878, 1.85], "(-1/-2)_above_the_valence_band_eV": [3.802, 3.774, 3.745]}, "biaxial_strain_on_(0 0 1)_unless_another_is_named": {"strain_%": [-2.0, -1.0, 0.0, 1.0, 2.0], "stress_GPa": [-20.32, -9.8, 0.0, 9.12, 17.6], "volume_change_per_unit_strain": 1.56, "band_gap_eV": [5.566, 5.687, 5.805, 5.522, 5.257], "rise_of_the_valence_top_beyond_its_mean_slope_meV": [110, 52, 0, 95, 186], "what_spin–orbit_coupling_would_add_to_that_rise_meV": [-1, -1, 0, -8, -7], "charge_0": {"plane": ["(0 1 0)", "(0 1 0)", null, "(0 0 1)", "(0 0 1)"], "change_in_formation_energy_meV": [547, 292, 0, -387, -770], "mean_distance_from_Cu_to_its_4_nearest_N_Å": [1.775, 1.784, 1.794, 1.802, 1.811]}, "charge_-1": {"plane": ["(0 1 0)", "(0 1 0)", null, "(0 0 1)", "(0 0 1)"], "change_in_formation_energy_meV": [562, 284, 0, -535, -1061], "mean_distance_from_Cu_to_its_4_nearest_N_Å": [1.79, 1.799, 1.808, 1.816, 1.825]}, "charge_-2": {"change_in_formation_energy_meV": [584, 298, 0, -592, -1174], "mean_distance_from_Cu_to_its_4_nearest_N_Å": [1.811, 1.82, 1.829, 1.838, 1.848]}, "(0/-1)_above_the_valence_band_eV": [1.893, 1.871, 1.878, 1.73, 1.588], "(-1/-2)_above_the_valence_band_eV": [3.795, 3.788, 3.774, 3.717, 3.66]}, "uniaxial_stress_along_[1 1 0]_unless_another_is_named": {"strain_%": [-1.0, 0.0, 1.0], "stress_GPa": [-9.84, 0.0, 9.25], "volume_change_per_unit_strain": 0.79, "band_gap_eV": [5.718, 5.805, 5.655], "rise_of_the_valence_top_beyond_its_mean_slope_meV": [53, 0, 47], "what_spin–orbit_coupling_would_add_to_that_rise_meV": [-7, 0, -7], "charge_0": {"direction": ["[1 1 0]", null, "[1 -1 0]"], "change_in_formation_energy_meV": [137, 0, -253], "mean_distance_from_Cu_to_its_4_nearest_N_Å": [1.79, 1.794, 1.798]}, "charge_-1": {"direction": ["[1 0 -1]", null, "[1 1 0]"], "change_in_formation_energy_meV": [95, 0, -273], "mean_distance_from_Cu_to_its_4_nearest_N_Å": [1.804, 1.808, 1.812]}, "charge_-2": {"change_in_formation_energy_meV": [94, 0, -300], "mean_distance_from_Cu_to_its_4_nearest_N_Å": [1.824, 1.829, 1.834]}, "(0/-1)_above_the_valence_band_eV": [1.836, 1.878, 1.858], "(-1/-2)_above_the_valence_band_eV": [3.773, 3.774, 3.748]}}, "run_times": ["HSE06 relaxation and search for lower states of the perfect supercell, in the DFT code (256 atoms): 29 s on one H200.", "HSE06 relaxation and search for lower states, in the DFT code, 3 runs (256 atoms): 28 to 56 s each on one H200.", "HSE06 relaxations and searches for lower states under strain of the perfect supercell, in the DFT code (256 atoms): 44 s on one H100.", "HSE06 relaxations and searches for lower states under strain of the perfect supercell, in the DFT code, 5 runs (256 atoms): 42 to 103 s each on one H200.", "HSE06 relaxations and searches for lower states under strain, in the DFT code, 3 runs (256 atoms): 188 to 294 s each on one H200.", "DD-r²SCAN relaxation and search for lower states of the perfect supercell, in the DFT code (256 atoms): 29 s on one H200.", "DD-r²SCAN relaxation and search for lower states, in the DFT code, 3 runs (256 atoms): 39 to 96 s each on one H200.", "r²SCAN relaxation and search for lower states of the perfect supercell, in the DFT code (256 atoms): 100 s on 8 vCPUs (AMD EPYC).", "r²SCAN relaxation and search for lower states, in the DFT code, 3 runs (256 atoms): 317 to 397 s each on 8 vCPUs (AMD EPYC)."]}